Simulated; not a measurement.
{"series": "The 180° wall on (100), with the tetragonal pattern kept and the polar layers in register, moving so that each oxygen stays within its own tetrahedron of cations, in HfO₂, on its own relaxed lattice, with a defect at (0, 0, 0) and (0.25, −0.25, 0.25) of the non-polar parent's cell, in a supercell of 192 sites", "what_changes": "the defect", "about": "These values are gathered from the members' own records, and the series may have further members that aren't given here. A pair of members is compared in the methods that have both. The methods disagree on it if two put it in opposite orders, each by more than any stated margin, and it's otherwise too close to tell if one is within that margin. Signs are counted likewise. A percentage is null where the mean size is within the margin. Agreement between methods doesn't show that they're right.", "quantities": [{"quantity": "the defect's binding energy to the wall, in eV", "methods_and_checks": ["Plane-wave PAW DFT at 0 K in the DFT code. The structures are r²SCAN+rVV10's, and the other methods are single points on those, scaled to their own lattices. No measured binding energy was found. In cells of 1.5 to 2.25 times the area, those of 54 cases in wurtzites changed on average by 7% of their mean size (one more took another form), three in PbTiO₃ by 27% and nine in HfO₂ by 23%."], "members": [{"member": "Al in place of Hf paired with a vacancy of O, with a charge of +1", "note": "From 1 of its places all or part of the flat wall leant or moved, as it relaxed or in the search for lower forms. A free wall's step shifts one domain by 0.7 Å against the other. The fixed cell hinders that, which favours places midway through a step. The clean barrier in this cell is 12% below that of the same wall in its narrowest cell, for equal areas.", "r²SCAN+rVV10": 0.254, "r²SCAN": 0.218, "PBEsol": 0.219, "LDA": 0.25, "HSE06": 0.218}, {"member": "Y in place of Hf paired with a vacancy of O, with a charge of +1", "note": "In 1 of the 6 relaxed structures, which are marked below, a host atom lies over 1 Å from its place in the clean cell, so the defect has changed its form there. Any value that rests on them includes that change, which in so narrow a cell can take in a whole layer of oxygen. Such a layer can be half reversed, so the wall's stated distances are then only nominal, a lower form at one place may have been refused as another's, and one step's barrier isn't like for like with other defects'. From 4 of its places all or part of the flat wall leant or moved, as it relaxed or in the search for lower forms. A free wall's step shifts one domain by 0.7 Å against the other. The fixed cell hinders that, which favours places midway through a step. The clean barrier in this cell is 12% below that of the same wall in its narrowest cell, for equal areas. At its lowest place the wall is partway through a step. Holding it there costs more for a larger area, so the binding depends on the defects' spacing.", "r²SCAN+rVV10": 0.565, "r²SCAN": 0.49, "PBEsol": 0.437, "LDA": 0.478, "HSE06": 0.414}], "agreement": {"margin": 0.02, "all methods": {"on_each_member's_sign": {"agree": 2, "disagree": 0}, "on_each_pair's_order": {"agree": 1, "disagree": 0}}, "r²SCAN against r²SCAN+rVV10": {"on_each_member's_sign": {"agree": 2, "disagree": 0}, "on_each_pair's_order": {"agree": 1, "disagree": 0}, "mean_difference": -0.0555, "mean_absolute_difference_as_percent_of_the_mean_size": 13.6, "mean_absolute_difference_in_changes_between_members_as_percent_of_their_mean_size": 12.5}, "PBEsol against r²SCAN+rVV10": {"on_each_member's_sign": {"agree": 2, "disagree": 0}, "on_each_pair's_order": {"agree": 1, "disagree": 0}, "mean_difference": -0.0815, "mean_absolute_difference_as_percent_of_the_mean_size": 19.9, "mean_absolute_difference_in_changes_between_members_as_percent_of_their_mean_size": 29.9}, "LDA against r²SCAN+rVV10": {"on_each_member's_sign": {"agree": 2, "disagree": 0}, "on_each_pair's_order": {"agree": 1, "disagree": 0}, "mean_difference": -0.0455, "mean_absolute_difference_as_percent_of_the_mean_size": 11.1, "mean_absolute_difference_in_changes_between_members_as_percent_of_their_mean_size": 26.7}, "HSE06 against r²SCAN+rVV10": {"on_each_member's_sign": {"agree": 2, "disagree": 0}, "on_each_pair's_order": {"agree": 1, "disagree": 0}, "mean_difference": -0.0935, "mean_absolute_difference_as_percent_of_the_mean_size": 22.8, "mean_absolute_difference_in_changes_between_members_as_percent_of_their_mean_size": 37.0}}}]}